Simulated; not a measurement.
{"series": "Selective deposition: Ru(EtCp)₂ [bis(ethylcyclopentadienyl)ruthenium] on a layer of Hthd [2,2,6,6-tetramethyl-3,5-heptanedione (enol)] on each surface", "what_changes": "the surface", "about": "These values are gathered from the members' own records, and the series may have further members that aren't given here. A pair of members is compared in the methods that have both. The methods disagree on it if two put it in opposite orders, each by more than any stated margin, and it's otherwise too close to tell if one is within that margin. Signs are counted likewise. A percentage is null where the mean size is within the margin. Agreement between methods doesn't show that they're right.", "quantities": [{"quantity": "the whole precursor's adsorption energy on the full layer, in eV", "methods_and_checks": ["Plane-wave PAW DFT on slabs in the DFT code. Learned potentials proposed the structures, r²SCAN+rVV10 converged them, and any other method is a single point on those. Energies have no zero-point terms. Each member has the fastest of its searched reactions, by transition-state theory at 250 °C and 10 Pa, so the sort can change along the series. A product can fall back until its by-product leaves, or until a further step uses it up, which is assumed to take a second. An H atom that splits off an arriving molecule on a metal is assumed not to return. The layer is one packing in a small periodic cell, on an ideal slab, and a missing molecule repeats in every cell. A real layer has a range of gaps, and boundaries and dirt, and can spread aside to make room. A co-reactant can also change it, as by hydrolysing a silane's remaining ligands. So these numbers don't say whether a real film grows. No barrier in a layer has been checked against a measurement. Forty cases on layers were searched again, from another seed and with twice the effort. In r²SCAN+rVV10, 76 bound states moved by 0.06 eV on average (5% of the binding), and three were lower by 0.2 to 0.9 eV. 126 reactions' tops moved by 0.15 eV (13% of their mean distance from the gas's level): 12 were lower by 0.2 to 1.3 eV, and 14 higher by 0.2 to 1.0. So the fastest rate at 250 °C moved over a hundredfold on 17 of 75 faces. Both searches share their potentials and their rules for sites, and can miss the same path. These are calculated steps on ideal slabs, and no forecast of whether or where a film grows, even where the methods agree. A rule that we built on such steps called 22 of 50 published cases of selective deposition rightly (44%), where always saying “no selectivity” gets 25."], "members": [{"member": "amorphous SiO₂ with 4.1 OH per nm²", "r²SCAN+rVV10": -0.85, "rev-vdW-DF2": -0.75, "optB88-vdW": -1.19, "HSE06-D3(BJ)": -0.9}]}, {"quantity": "the energy of the fastest reaction's top on the full layer, from the reactants, in eV", "methods_and_checks": ["Plane-wave PAW DFT on slabs in the DFT code. Learned potentials proposed the structures, r²SCAN+rVV10 converged them, and any other method is a single point on those. Energies have no zero-point terms. Each member has the fastest of its searched reactions, by transition-state theory at 250 °C and 10 Pa, so the sort can change along the series. A product can fall back until its by-product leaves, or until a further step uses it up, which is assumed to take a second. An H atom that splits off an arriving molecule on a metal is assumed not to return. The layer is one packing in a small periodic cell, on an ideal slab, and a missing molecule repeats in every cell. A real layer has a range of gaps, and boundaries and dirt, and can spread aside to make room. A co-reactant can also change it, as by hydrolysing a silane's remaining ligands. So these numbers don't say whether a real film grows. No barrier in a layer has been checked against a measurement. Forty cases on layers were searched again, from another seed and with twice the effort. In r²SCAN+rVV10, 76 bound states moved by 0.06 eV on average (5% of the binding), and three were lower by 0.2 to 0.9 eV. 126 reactions' tops moved by 0.15 eV (13% of their mean distance from the gas's level): 12 were lower by 0.2 to 1.3 eV, and 14 higher by 0.2 to 1.0. So the fastest rate at 250 °C moved over a hundredfold on 17 of 75 faces. Both searches share their potentials and their rules for sites, and can miss the same path. These are calculated steps on ideal slabs, and no forecast of whether or where a film grows, even where the methods agree. A rule that we built on such steps called 22 of 50 published cases of selective deposition rightly (44%), where always saying “no selectivity” gets 25."], "members": [{"member": "amorphous SiO₂ with 4.1 OH per nm²", "note": "O–H* + Ru(EtCp)₂ → O–Ru(EtCp)* + EtCpH.", "r²SCAN+rVV10": 2.33, "rev-vdW-DF2": 2.36, "optB88-vdW": 1.87, "HSE06-D3(BJ)": 2.55}]}, {"quantity": "the whole precursor's adsorption energy on the layer with one molecule missing, in eV", "methods_and_checks": ["Plane-wave PAW DFT on slabs in the DFT code. Learned potentials proposed the structures, r²SCAN+rVV10 converged them, and any other method is a single point on those. Energies have no zero-point terms. Each member has the fastest of its searched reactions, by transition-state theory at 250 °C and 10 Pa, so the sort can change along the series. A product can fall back until its by-product leaves, or until a further step uses it up, which is assumed to take a second. An H atom that splits off an arriving molecule on a metal is assumed not to return. The layer is one packing in a small periodic cell, on an ideal slab, and a missing molecule repeats in every cell. A real layer has a range of gaps, and boundaries and dirt, and can spread aside to make room. A co-reactant can also change it, as by hydrolysing a silane's remaining ligands. So these numbers don't say whether a real film grows. No barrier in a layer has been checked against a measurement. Forty cases on layers were searched again, from another seed and with twice the effort. In r²SCAN+rVV10, 76 bound states moved by 0.06 eV on average (5% of the binding), and three were lower by 0.2 to 0.9 eV. 126 reactions' tops moved by 0.15 eV (13% of their mean distance from the gas's level): 12 were lower by 0.2 to 1.3 eV, and 14 higher by 0.2 to 1.0. So the fastest rate at 250 °C moved over a hundredfold on 17 of 75 faces. Both searches share their potentials and their rules for sites, and can miss the same path. These are calculated steps on ideal slabs, and no forecast of whether or where a film grows, even where the methods agree. A rule that we built on such steps called 22 of 50 published cases of selective deposition rightly (44%), where always saying “no selectivity” gets 25."], "members": [{"member": "amorphous SiO₂ with 4.1 OH per nm²", "r²SCAN+rVV10": -0.99, "rev-vdW-DF2": -0.93, "optB88-vdW": -1.37, "HSE06-D3(BJ)": -1.08, "ωB97M-V": -1.11}]}, {"quantity": "the energy of the fastest reaction's top on the layer with one molecule missing, from the reactants, in eV", "methods_and_checks": ["Plane-wave PAW DFT on slabs in the DFT code. Learned potentials proposed the structures, r²SCAN+rVV10 converged them, and any other method is a single point on those. Energies have no zero-point terms. Each member has the fastest of its searched reactions, by transition-state theory at 250 °C and 10 Pa, so the sort can change along the series. A product can fall back until its by-product leaves, or until a further step uses it up, which is assumed to take a second. An H atom that splits off an arriving molecule on a metal is assumed not to return. The layer is one packing in a small periodic cell, on an ideal slab, and a missing molecule repeats in every cell. A real layer has a range of gaps, and boundaries and dirt, and can spread aside to make room. A co-reactant can also change it, as by hydrolysing a silane's remaining ligands. So these numbers don't say whether a real film grows. No barrier in a layer has been checked against a measurement. Forty cases on layers were searched again, from another seed and with twice the effort. In r²SCAN+rVV10, 76 bound states moved by 0.06 eV on average (5% of the binding), and three were lower by 0.2 to 0.9 eV. 126 reactions' tops moved by 0.15 eV (13% of their mean distance from the gas's level): 12 were lower by 0.2 to 1.3 eV, and 14 higher by 0.2 to 1.0. So the fastest rate at 250 °C moved over a hundredfold on 17 of 75 faces. Both searches share their potentials and their rules for sites, and can miss the same path. These are calculated steps on ideal slabs, and no forecast of whether or where a film grows, even where the methods agree. A rule that we built on such steps called 22 of 50 published cases of selective deposition rightly (44%), where always saying “no selectivity” gets 25."], "members": [{"member": "amorphous SiO₂ with 4.1 OH per nm²", "note": "O–H* + Ru(EtCp)₂ → O–Ru(EtCp)* + EtCpH.", "r²SCAN+rVV10": 0.65, "rev-vdW-DF2": 0.73, "optB88-vdW": 0.18, "HSE06-D3(BJ)": 0.78, "ωB97M-V": 0.83}]}]}